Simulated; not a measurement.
{"material": "P6₃/mmc GaS(0001) on R-3m Sr₃P₂O₈(0001)", "family": "junctions of semiconductors and insulators", "design": {"substrate": "Sr3P2O8", "film": "GaS", "fit": 1}, "method": "One abrupt interface between two stoichiometric slabs in vacuum, at 0 K, with the film strained to the substrate. Indices are on the axes of each space group's standard setting. Each crystal was relaxed beforehand in r²SCAN+rVV10 in VASP. The learned potential PET-MAD ranked its faces and endings, and with D3 chose the arrangement, and but for magnetic metals and some other magnets set the film's thinning and inner displacements and each slab's far face, which DFT holds as they are. r²SCAN+rVV10 in our DFT code (PAW, 480 eV, dipole correction) relaxed up to 6 Å on each side of the interface, and the same atoms of each slab alone, for up to three pairs of endings. The values are those of the pair with the highest work of separation less the cost of its two cuts, which is the potential's less what the bare slabs gain in DFT. Band edges are those of the unstrained bulk crystals in HSE06, plus any spin–orbit shift from r²SCAN in VASP, lined up by the atoms' potentials in each slab's middle, and followed to the interface along any field there.", "check_against_measurements": {"summary": "The valence offsets were compared with published measurements on 103 pairs, whatever face was measured, and the conduction offsets on 40, many of them derived from measured gaps. They were 0.91 and 0.93 eV off (root mean square). Half of the valence offsets were within 0.38 eV, but 19 missed by over 1 eV, and the worst by 3.9 eV. Sorted afterwards, those with a face that is said to be made neutral by a partly filled plane, or with a warning of a field, did no better than predicting no change, and those with a gap of over 6 eV were about 1.2 eV off. The work and the dipole are unchecked. About a fifth of the library was added after this comparison: most of its magnets, ordered alloys and semimetals, every crystal of over 24 atoms, and those with Pr, Nd or a noble gas.", "properties": {"valence offset": {"bar": "missed, with a mean error in a change of 0.92 eV, against a bar of 0.35 and 1.76 for predicting no change", "least_change_taken_as_resolved": "0.95 eV"}, "conduction offset": {"bar": "missed, with a mean error in a change of 0.70 eV, against a bar of 0.35 and 1.42 for predicting no change", "least_change_taken_as_resolved": "0.95 eV"}}}, "known_limit": "Our DFT code often warns that a k-mesh, which is shifted off Γ, lacks the crystal's symmetry. For 107 bulk crystals with that warning, the HSE06 gaps were within 0.1 eV of VASP's. Its effect on the slabs is untested.", "warnings": ["Nothing tests how far the two crystals would react in time, or whether this interface could be grown. Other faces, endings or oxygen contents can give very different values."], "substrate": {"formula": "Sr3P2O8", "space_group": "R-3m", "lattice_lengths_A": [5.363, 5.363, 19.742], "face": "(0001)", "cells_in_the_ending": 1, "outer_planes_before_relaxing": "Sr, O₃ at 0.5 Å, P at 1.1 Å, SrO₂ at 2.5 Å", "on_the_relaxed_bare_face": "each element's outermost atom lies at a depth of 0.0 Å for Sr, 0.4 Å for O and 0.9 Å for P", "hse06_gap_eV": 7.53, "r2scan_rvv10_gap_without_spin_orbit_coupling_eV": 6.48, "spin_orbit_coupling_included": true, "bare_ionisation_energy_eV": 5.42, "bare_electron_affinity_eV": -2.12}, "film": {"formula": "GaS", "space_group": "P6_3/mmc", "lattice_lengths_A": [3.578, 3.578, 15.471], "face": "(0001)", "cells_in_the_ending": 1, "outer_planes_before_relaxing": "S, Ga at 1.1 Å", "on_the_relaxed_bare_face": "each element's outermost atom lies at a depth of 0.0 Å for S and 1.1 Å for Ga", "note": "The lattice lengths are the unstrained crystal's, and the bare levels the strained film's.", "hse06_gap_eV": 2.28, "r2scan_rvv10_gap_without_spin_orbit_coupling_eV": 1.82, "spin_orbit_coupling_included": true, "bare_ionisation_energy_eV": 6.03, "bare_electron_affinity_eV": 3.75}, "fit": "7 cells of GaS(0001) on 3 of Sr₃P₂O₈(0001), with [5-4-10] along [10-10], in 74.7 Å² and 201 atoms; the film is strained by −1.9% and −1.9% in the plane and +1.3% along its normal", "values": {"valence_offset_eV": -0.35, "conduction_offset_eV": -5.61, "work_of_separation_J_per_m2": 0.28, "shortest_distance_across_A": 3.11, "interface_dipole_eV": 0.26, "alignment": "staggered (type II), with the lower conduction edge in GaS and the higher valence edge in Sr₃P₂O₈"}, "standard_errors": {}, "definitions": {"valence_offset_eV": "The film's valence edge less the substrate's.", "conduction_offset_eV": "The film's conduction edge less the substrate's.", "work_of_separation_J_per_m2": "The energy to part the interface into two relaxed slabs, with the film still strained.", "shortest_distance_across_A": "The shortest distance between an atom of the substrate and one of the film.", "interface_dipole_eV": "How far joining raises the film's levels against the substrate's, from where a common vacuum level puts them."}, "search": ["the learned potential PET-MAD, with D3's dispersion, relaxed 32 placings, and has a work of separation of 0.40 J/m² for this one", "Sr₃P₂O₈ ends, before relaxing and in one cell of its face, in Sr, O₃ at 0.5 Å, P at 1.1 Å, SrO₂ at 2.5 Å", "GaS ends, before relaxing and in one cell of its face, in S, Ga at 1.1 Å"], "other_endings": [], "bonding": "shortest distance across 3.11 Å (S–Sr, the film's atom first); contacts within 1.17 times their covalent radii and 0.7 Å of both atoms' shortest: S–Sr 1.3 per nm² at 3.11 Å", "structure": {"cell_A": [[0.0, 9.289, 0.0], [-8.045, -4.645, 0.0], [0.0, 0.0, 56.0]], "symbols": "Sr O O O P O Sr O P O O O Sr Sr O O O P O Sr O P O O O Sr Sr O O O P O Sr O P O O O Sr Sr O O O P O Sr O P O O O Sr Sr O O O P O Sr O P O O O Sr Sr O O O P O Sr O P O O O Sr Sr O O O P O Sr O P O O O Sr Sr O O O P O Sr O P O O O Sr Sr O O O P O Sr O P O O O Sr S Ga Ga S S Ga Ga S S Ga Ga S S Ga Ga S S Ga Ga S S Ga Ga S S Ga Ga S S Ga Ga S S Ga Ga S S Ga Ga S S Ga Ga S S Ga Ga S S Ga Ga S S Ga Ga S S Ga Ga S S Ga Ga S S Ga Ga S S Ga Ga S S Ga Ga S S Ga Ga S S Ga Ga S", "substrate_atoms": 117, "positions_from_the_learned_potential_A": [[-5.36, -0.0, 7.41], [-1.43, 2.27, 7.78], [-3.93, 2.28, 7.78], [-2.69, 0.1, 7.77], [-2.68, 1.55, 8.31], [-5.36, -0.01, 9.71], [-5.36, 3.1, 9.72], [-2.68, 1.54, 9.85], [-5.36, -0.0, 11.25], [-3.95, 3.92, 11.76], [-6.78, 3.91, 11.76], [-5.36, 1.46, 11.75], [-2.68, 1.55, 12.28], [-5.36, 3.1, 13.83], [-4.11, 0.73, 14.37], [-1.26, 0.73, 14.37], [-2.68, 3.19, 14.37], [-2.68, 4.64, 14.9], [-5.36, 3.1, 16.27], [-2.68, 1.55, 16.35], [-2.68, 4.64, 16.43], [-5.36, 3.1, 17.8], [-6.62, 2.37, 18.32], [-4.11, 2.37, 18.32], [-5.36, 4.55, 18.32], [-8.04, 4.64, 18.86], [-2.68, 1.55, 20.41], [-4.1, 3.82, 20.92], [-6.63, 3.83, 20.89], [-5.37, 1.64, 20.91], [-5.37, 3.1, 21.42], [-2.66, 1.51, 22.81], [-5.34, -0.05, 22.98], [-5.4, 3.1, 22.94], [-2.68, 1.54, 24.35], [-3.95, 0.85, 24.88], [-1.44, 0.8, 24.91], [-2.65, 2.99, 24.86], [-5.35, 3.1, 25.25], [-8.04, 4.64, 7.41], [-4.11, 6.91, 7.78], [-6.61, -2.36, 7.78], [-5.37, 4.75, 7.77], [-5.36, 6.19, 8.31], [-0.0, 9.28, 9.71], [-8.04, -1.54, 9.72], [-5.37, 6.18, 9.85], [-0.0, 9.29, 11.25], [-6.63, -0.73, 11.76], [-1.42, 3.91, 11.76], [-8.04, -3.19, 11.75], [-5.36, -3.1, 12.28], [-8.04, -1.55, 13.83], [-6.79, 5.37, 14.37], [-3.94, 5.37, 14.37], [-5.36, -1.45, 14.37], [-5.36, -0.0, 14.9], [-8.04, -1.55, 16.27], [-5.36, -3.1, 16.35], [-5.36, -0.0, 16.43], [-8.04, -1.55, 17.8], [-1.26, 2.37, 18.32], [-6.79, -2.27, 18.32], [-8.04, -0.1, 18.32], [-2.68, 4.64, 18.86], [-5.36, -3.1, 20.41], [-6.79, -0.82, 20.93], [-1.26, 3.82, 20.91], [-8.04, -3.0, 20.93], [-0.0, 3.1, 21.44], [-5.39, -3.01, 22.81], [-0.0, 0.0, 22.98], [-0.02, 3.1, 22.98], [-5.36, -3.09, 24.36], [-6.62, -3.79, 24.88], [-4.12, 5.43, 24.84], [-5.31, -1.66, 24.94], [-8.04, -1.55, 25.34], [-2.68, 4.64, 7.41], [-6.79, 2.27, 7.78], [-1.25, 6.93, 7.78], [-0.01, 4.75, 7.77], [-0.0, 6.19, 8.31], [-2.68, 4.64, 9.71], [-2.68, -1.54, 9.72], [-0.0, 6.18, 9.85], [-2.68, 4.64, 11.25], [-1.26, -0.73, 11.76], [-4.1, -0.73, 11.76], [-2.68, 6.1, 11.75], [-8.04, 1.55, 12.28], [-2.68, 7.74, 13.83], [-1.42, 5.37, 14.37], [-6.62, 0.73, 14.37], [-8.04, 3.19, 14.37], [-0.0, 9.29, 14.9], [-2.68, 7.74, 16.27], [-8.04, 1.55, 16.35], [-0.0, 9.29, 16.43], [-2.68, 7.74, 17.8], [-3.94, 7.02, 18.32], [-1.42, 7.02, 18.32], [-2.68, -0.1, 18.32], [-5.36, 0.0, 18.86], [-8.04, 1.55, 20.41], [-1.42, 8.47, 20.93], [-3.94, -0.82, 20.91], [-2.69, 6.29, 20.92], [-2.68, -1.55, 21.44], [-0.09, 6.18, 22.82], [-2.61, 4.66, 22.98], [-2.7, -1.55, 22.97], [-0.01, 6.19, 24.36], [-1.25, 5.5, 24.95], [-6.8, 0.8, 24.84], [-8.0, 3.0, 24.88], [-2.67, 7.74, 25.34], [-6.49, -0.29, 48.59], [-4.96, 1.04, 47.49], [-4.96, 1.04, 45.04], [-6.49, -0.29, 43.94], [-4.96, 1.03, 40.75], [-6.49, -0.3, 39.64], [-6.5, -0.3, 37.21], [-4.97, 1.03, 36.1], [-6.49, -0.29, 32.91], [-4.95, 1.03, 31.81], [-4.95, 0.99, 29.37], [-6.5, -0.29, 28.24], [-3.04, 0.38, 48.59], [-1.51, 1.7, 47.49], [-1.51, 1.7, 45.04], [-3.04, 0.37, 43.94], [-1.51, 1.7, 40.75], [-3.04, 0.37, 39.64], [-3.05, 0.37, 37.21], [-1.52, 1.69, 36.1], [-3.04, 0.38, 32.91], [-1.51, 1.7, 31.8], [-1.51, 1.7, 29.36], [-3.04, 0.36, 28.25], [-4.19, 6.35, 48.59], [-2.66, 7.68, 47.49], [-2.66, 7.67, 45.04], [-4.19, 6.35, 43.94], [-2.66, 7.67, 40.75], [-4.19, 6.34, 39.64], [-4.2, 6.34, 37.21], [-2.67, 7.66, 36.1], [-4.19, 6.35, 32.91], [-2.66, 7.67, 31.82], [-2.66, 7.67, 29.4], [-4.19, 6.36, 28.24], [-7.64, -3.6, 48.59], [-6.11, -2.28, 47.49], [-6.11, -2.28, 45.04], [-7.64, -3.61, 43.94], [-6.11, -2.29, 40.75], [-7.64, -3.61, 39.64], [-7.65, -3.62, 37.21], [-6.12, -2.29, 36.1], [-7.64, -3.61, 32.91], [-6.1, -2.28, 31.8], [-6.11, -2.28, 29.36], [-7.64, -3.6, 28.23], [-0.74, 7.01, 48.59], [-7.26, 3.69, 47.49], [-7.26, 3.69, 45.04], [-0.74, 7.01, 43.94], [-7.25, 3.69, 40.75], [-0.74, 7.0, 39.64], [-0.75, 7.0, 37.21], [-7.27, 3.68, 36.1], [-0.74, 7.01, 32.91], [-7.26, 3.7, 31.81], [-7.3, 3.71, 29.37], [-0.76, 7.01, 28.25], [-1.89, 3.69, 48.59], [-0.36, 5.02, 47.49], [-0.36, 5.02, 45.04], [-1.89, 3.69, 43.94], [-0.36, 5.01, 40.75], [-1.89, 3.69, 39.64], [-1.9, 3.68, 37.21], [-0.37, 5.01, 36.1], [-1.89, 3.69, 32.91], [-0.36, 5.02, 31.8], [-0.36, 5.02, 29.36], [-1.88, 3.69, 28.24], [-5.34, 3.03, 48.59], [-3.81, 4.36, 47.49], [-3.81, 4.35, 45.04], [-5.34, 3.03, 43.94], [-3.81, 4.35, 40.75], [-5.34, 3.02, 39.64], [-5.35, 3.02, 37.21], [-3.82, 4.35, 36.1], [-5.34, 3.03, 32.91], [-3.8, 4.36, 31.81], [-3.77, 4.39, 29.37], [-5.34, 3.03, 28.35]], "relaxed_positions_A": [[-5.36, -0.0, 7.41], [-1.43, 2.27, 7.78], [-3.93, 2.28, 7.78], [-2.69, 0.1, 7.77], [-2.68, 1.55, 8.31], [-5.36, -0.01, 9.71], [-5.36, 3.1, 9.72], [-2.68, 1.54, 9.85], [-5.36, -0.0, 11.25], [-3.95, 3.92, 11.76], [-6.78, 3.91, 11.76], [-5.36, 1.46, 11.75], [-2.68, 1.55, 12.28], [-5.36, 3.1, 13.83], [-4.11, 0.73, 14.37], [-1.26, 0.73, 14.37], [-2.68, 3.19, 14.37], [-2.68, 4.64, 14.9], [-5.36, 3.1, 16.27], [-2.68, 1.55, 16.35], [-2.68, 4.64, 16.43], [-5.36, 3.1, 17.8], [-6.62, 2.37, 18.32], [-4.11, 2.37, 18.32], [-5.36, 4.55, 18.32], [-8.04, 4.64, 18.86], [-2.68, 1.55, 20.41], [-4.1, 3.83, 20.94], [-6.63, 3.83, 20.92], [-5.36, 1.64, 20.93], [-5.37, 3.1, 21.43], [-2.66, 1.53, 22.85], [-5.35, -0.03, 22.98], [-5.39, 3.1, 22.96], [-2.68, 1.54, 24.39], [-3.94, 0.83, 24.92], [-1.43, 0.81, 24.95], [-2.67, 2.99, 24.92], [-5.36, 3.1, 25.25], [-8.04, 4.64, 7.41], [-4.11, 6.91, 7.78], [-6.61, -2.36, 7.78], [-5.37, 4.75, 7.77], [-5.36, 6.19, 8.31], [-0.0, 9.28, 9.71], [-8.04, -1.54, 9.72], [-5.37, 6.18, 9.85], [-0.0, 9.29, 11.25], [-6.63, -0.73, 11.76], [-1.42, 3.91, 11.76], [-8.04, -3.19, 11.75], [-5.36, -3.1, 12.28], [-8.04, -1.55, 13.83], [-6.79, 5.37, 14.37], [-3.94, 5.37, 14.37], [-5.36, -1.45, 14.37], [-5.36, 0.0, 14.9], [-8.04, -1.55, 16.27], [-5.36, -3.1, 16.35], [-5.36, 0.0, 16.43], [-8.04, -1.55, 17.8], [-1.26, 2.37, 18.32], [-6.79, -2.27, 18.32], [-8.04, -0.1, 18.32], [-2.68, 4.64, 18.86], [-5.36, -3.1, 20.41], [-6.78, -0.82, 20.95], [-1.26, 3.82, 20.93], [-8.04, -3.01, 20.95], [-0.0, 3.1, 21.45], [-5.39, -3.04, 22.85], [-0.0, 0.01, 22.97], [-0.02, 3.1, 22.99], [-5.36, -3.09, 24.39], [-6.61, -3.81, 24.93], [-4.11, 5.45, 24.89], [-5.34, -1.66, 24.97], [-8.04, -1.55, 25.31], [-2.68, 4.64, 7.41], [-6.79, 2.27, 7.78], [-1.25, 6.93, 7.78], [-0.01, 4.75, 7.77], [-0.0, 6.19, 8.31], [-2.68, 4.64, 9.71], [-2.68, -1.54, 9.72], [-0.0, 6.18, 9.85], [-2.68, 4.64, 11.25], [-1.26, -0.73, 11.76], [-4.1, -0.73, 11.76], [-2.68, 6.1, 11.75], [-8.04, 1.55, 12.28], [-2.68, 7.74, 13.83], [-1.42, 5.37, 14.37], [-6.62, 0.73, 14.37], [-8.04, 3.19, 14.37], [0.0, 9.29, 14.9], [-2.68, 7.74, 16.27], [-8.04, 1.55, 16.35], [0.0, 9.29, 16.43], [-2.68, 7.74, 17.8], [-3.94, 7.02, 18.32], [-1.42, 7.02, 18.32], [-2.68, -0.1, 18.32], [-5.36, 0.0, 18.86], [-8.04, 1.55, 20.41], [-1.42, 8.47, 20.95], [-3.94, -0.82, 20.94], [-2.68, 6.28, 20.95], [-2.68, -1.55, 21.45], [-0.06, 6.17, 22.86], [-2.64, 4.65, 22.97], [-2.7, -1.54, 22.99], [-0.01, 6.19, 24.4], [-1.25, 5.48, 24.98], [-6.79, 0.81, 24.91], [-8.03, 3.0, 24.92], [-2.68, 7.74, 25.31], [-6.49, -0.28, 48.59], [-4.96, 1.04, 47.48], [-4.96, 1.04, 45.04], [-6.49, -0.29, 43.94], [-4.96, 1.03, 40.74], [-6.49, -0.29, 39.64], [-6.5, -0.3, 37.2], [-4.97, 1.03, 36.1], [-6.49, -0.29, 32.91], [-4.96, 1.03, 31.8], [-4.95, 0.99, 29.37], [-6.5, -0.29, 28.24], [-3.05, 0.38, 48.59], [-1.51, 1.71, 47.48], [-1.51, 1.7, 45.04], [-3.05, 0.38, 43.94], [-1.51, 1.7, 40.74], [-3.04, 0.37, 39.64], [-3.06, 0.37, 37.2], [-1.52, 1.7, 36.1], [-3.04, 0.38, 32.91], [-1.51, 1.7, 31.8], [-1.51, 1.71, 29.36], [-3.04, 0.37, 28.25], [-4.19, 6.35, 48.59], [-2.66, 7.68, 47.48], [-2.66, 7.67, 45.04], [-4.2, 6.35, 43.94], [-2.66, 7.67, 40.74], [-4.19, 6.34, 39.64], [-4.21, 6.34, 37.2], [-2.67, 7.67, 36.1], [-4.19, 6.35, 32.91], [-2.66, 7.68, 31.81], [-2.66, 7.67, 29.39], [-4.19, 6.36, 28.25], [-7.64, -3.6, 48.59], [-6.11, -2.27, 47.48], [-6.11, -2.28, 45.04], [-7.64, -3.61, 43.94], [-6.11, -2.28, 40.74], [-7.64, -3.61, 39.64], [-7.65, -3.61, 37.2], [-6.12, -2.29, 36.1], [-7.64, -3.6, 32.91], [-6.11, -2.28, 31.8], [-6.11, -2.28, 29.36], [-7.64, -3.6, 28.23], [-0.75, 7.02, 48.59], [-7.26, 3.7, 47.48], [-7.26, 3.69, 45.04], [-0.75, 7.01, 43.94], [-7.26, 3.69, 40.74], [-0.75, 7.01, 39.64], [-0.76, 7.0, 37.2], [-7.27, 3.69, 36.1], [-0.74, 7.01, 32.91], [-7.26, 3.7, 31.8], [-7.3, 3.71, 29.37], [-0.76, 7.01, 28.25], [-1.9, 3.7, 48.59], [-0.36, 5.02, 47.48], [-0.37, 5.02, 45.04], [-1.9, 3.69, 43.94], [-0.36, 5.02, 40.74], [-1.89, 3.69, 39.64], [-1.91, 3.69, 37.2], [-0.38, 5.01, 36.1], [-1.89, 3.7, 32.91], [-0.36, 5.02, 31.8], [-0.36, 5.02, 29.36], [-1.89, 3.69, 28.24], [-5.34, 3.03, 48.59], [-3.81, 4.36, 47.48], [-3.81, 4.36, 45.04], [-5.34, 3.03, 43.94], [-3.81, 4.35, 40.74], [-5.34, 3.02, 39.64], [-5.36, 3.02, 37.2], [-3.82, 4.35, 36.1], [-5.34, 3.03, 32.91], [-3.8, 4.36, 31.8], [-3.77, 4.39, 29.37], [-5.34, 3.03, 28.36]], "largest_force_eV_per_A": 0.075}, "run_times": ["structure search with the learned potential PET-MAD and D3 (201 atoms): 502 s on 16 vCPUs (AMD EPYC).", "r²SCAN+rVV10 potentials and edges of a bulk crystal in our DFT code, 2 runs (8 to 13 atoms): 5 to 6 s each on 16 vCPUs (AMD EPYC).", "HSE06 band edges of a bulk crystal in our DFT code, 2 runs (8 to 13 atoms): 5 to 11 s each on 16 vCPUs (AMD EPYC).", "r²SCAN+rVV10 relaxation of a slab in our DFT code, 3 runs (84 to 201 atoms): 60 to 794 s each on 16 vCPUs (Intel Xeon).", "r²SCAN+rVV10 single point of a slab in our DFT code (201 atoms): 400 s on 60 vCPUs (Intel Xeon).", "r²SCAN+rVV10 single point of a slab in our DFT code, 2 runs (84 to 117 atoms): 66 to 145 s each on 16 vCPUs (AMD EPYC, Intel Xeon)."]}